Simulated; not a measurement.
{"formula": "Sr2ZrIrO6", "space_group": "P2_1/c", "property": "Bader charges", "method": {"name": "r²SCAN, with Bader's analysis of the density", "program": "our DFT code", "known_error": "In our tests on over 100 crystals, our DFT code's and VASP's mean charges of an element differed by 0.01 e in the median, and by about 0.3 e at most, in perchlorates, where our DFT code's match a calculation with all the electrons."}, "notes": ["A Bader charge is not an oxidation state: in a salt it's usually smaller, and in an alloy it also counts how the atoms share the space.", "Our own script averages the atoms' charges, and gives any maximum of the density on a bond between two like atoms of a non-metal or metalloid to those atoms.", "Electrons between the atoms, as in an electride, count as an atom's unless the density has a maximum there.", "The values leave out spin–orbit coupling.", "The remaining notes are on the crystal's structure and ground state.", "Without a U, r²SCAN can turn an insulating oxide or halide with moments into a metal.", "The magnetic orders were compared without spin–orbit coupling, which is strong on Ir, and can change which is lowest.", "r²SCAN can give a metal moments that are too large, or that the real one lacks, and can choose the wrong order."], "structure": {"cell": {"a": 5.71, "b": 5.683, "c": 9.857, "beta": 125.31}, "sites": [["Sr", "4e", 0.2541, 0.0166, 0.751], ["Zr", "2a", 0, 0, 0], ["Ir", "2d", 0.5, 0, 0.5], ["O", "4e", 0.2026, 0.0052, 0.2547], ["O", "4e", 0.2588, 0.7226, 0.027], ["O", "4e", 0.3046, 0.2316, 0.0271]], "relaxed_in": "r²SCAN", "starting_structure": "a guess, made by putting other elements into another crystal's structure, and relaxing or resizing it with learned potentials"}, "values": {"mean_charges_e": {"Sr": 1.63, "Zr": 2.58, "Ir": 1.8, "O": -1.27}, "mean_basin_volumes_Å3": {"Sr": 16.1, "Zr": 9.8, "Ir": 11.8, "O": 12.8}}, "ground_state": {"method": "r²SCAN", "program": "our DFT code", "energy_above_hull_meV_per_atom": 0, "magnetic_order": "ferromagnetic"}, "notes_on_the_results": {"notes": ["The remaining notes are on the crystal's structure and ground state.", "Spin–orbit coupling takes the ground state's largest spin moment from 0.46 to 0.23 μB."]}, "run_times": {"this_property": ["Our DFT code, r²SCAN single point with Bader charges (20 atoms, 384 k-points, spin-polarised): 76 s on 16 vCPUs (AMD EPYC)."]}}